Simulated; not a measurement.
{"reaction": "CoCl2 + Al(N(CH3)2)3 → Co(N(CH3)2)Cl + Al(N(CH3)2)2Cl", "what": "Exchange of ligands in the gas: Cl on Co changes places with N(CH3)2 on the Al of Al(N(CH3)2)3.", "about": "One reaction of two uncharged molecules in the gas. The first is a precursor for atomic layer or chemical vapour deposition, a fragment of one or the product of its earlier exchanges, and the other a co-reactant, etchant, by-product or radical that it may meet. Such reactions run where doses overlap, and are only analogues of those on a surface. The reaction was listed by rule, so the same pair may react faster in another way, and its molecules may never have been made. Each is taken as a monomer, though some, such as BH3 and many of Al's, dimerise. Formulas show which atoms are joined, and no multiple bonds.", "method": {"program": "PySCF 2.15.1, in Gaussian basis sets with density fitting. Elements beyond Kr have scalar-relativistic core potentials, and lighter ones no relativity.", "search": "The learned potential OrbMol-v2 searched each molecule's shapes, conformers and spins. It sought the path from random guesses with the bonds half made, and by drawing the free molecules together, and followed each saddle down on both sides. Isomers of one complex are taken to interconvert freely.", "structures": "The lowest few forms of each molecule and the lowest path's saddles were relaxed in ωB97X-D3(BJ), in def2-TZVP with def2-SVP on C and H. So were that path's intermediates, and the reactants' complex and the deepest one where the potential binds them by over 34 kJ/mol, in one whole spin. That functional also gave the harmonic vibrations (by finite differences), the dipoles, the Mayer bond orders and the Hirshfeld charges, whose free atoms are spherical, spin-restricted Hartree–Fock ones.", "energies": "Single points on those structures in def2-TZVPD, with no counterpoise correction. ωB97M-V is the main method, and each molecule has the spin that is lowest in it. Open shells are unrestricted, and so is a singlet saddle, pair's complex or molecule with a partly filled d shell, where ωB97X-D3(BJ) finds that lower. Those states were tested for stability only in that functional, from which the others start. The d⁰ molecules of Cr, Ru and Os were tested too, unless a doubt says otherwise, but are taken as open shells only where all four functionals prefer that by 8 kJ/mol or more, since exact exchange favours it. Other singlet molecules are restricted and untested. r²SCAN has no exact exchange, and usually puts barriers too low. Spin–orbit coupling is left out, but for the levels of free O, OH and halogen atoms, which are from separate first-order PBE0 runs in our DFT code.", "thermal_terms": "Ideal gases at 1 bar, of rigid rotors with unscaled harmonic vibrations, each in one conformer. The entropy of modes under about 100 cm⁻¹ is damped by Grimme's formula. All the methods share these terms.", "rates": "Transition-state theory from the free reactants over each saddle, with Eckart's tunnelling. That is in series with their meeting, as hard spheres 5 Å across, and with the products' parting, by detailed balance with such a meeting (or for a single product, with its falling apart at kT/h). They're forward rates, in the limit of high pressure, with any complex in a steady state. An error of 10 kJ/mol changes one eightfold at 300 °C. The shared entropies' error can be tenfold too, and isn't in the spread."}, "known_errors": ["Against measurements on small molecules, ωB97M-V missed three of our five marks. Its reaction enthalpies are off by 7 kJ/mol on average (8%) in 27 cases with no transition metal, which passed, and by 20 (24%) in 14 with one, which missed. Its 16 rates of abstraction are off threefold on average, which passed. Its 12 other rates are off twentyfold, and their changes between like cases by 106%, which missed. The worst are its only two of transition metals: Ti(NMe2)4 with NH3 is ten million times too slow, for no known reason, and Fe(CO)4 with H2, which changes spin, 20,000 times too fast. Its 20 activation energies are off by 7 kJ/mol (42%), which missed. In that order CCSD(T), which lacks that Ti case, is off by 6%, 16%, elevenfold, eightfold and 21%. Four more cases have no calculated rate. Nearly all the rates are of silanes and germanes, and none is of Mo, W, Ru, Rh or Ir, nor of an exchange between centres, a silylation, an addition to an oxo or a transfer of O.", "In 47 random cases with a rate, most of them small, a separate search from other random starts gave one over ten times higher in 1 (2%), by 300,000 times, and over ten times lower in 2.", "DFT refines only the potential's lowest saddle for a stage, unless that fails. "], "molecules": {"CoCl2": {"spin": "quartet", "reacting_bonds": ["Co–Cl 2.09 Å, order 1.13"], "charges_e": ["Co +0.44"], "dipole_D": 0.0, "symmetry_number": 2}, "Al(N(CH3)2)3": {"spin": "singlet", "reacting_bonds": ["Al–N 1.78 Å, order 1.11"], "charges_e": ["Al +0.58"], "dipole_D": 0.0, "symmetry_number": 6}, "Co(N(CH3)2)Cl": {"spin": "quartet", "reacting_bonds": ["Co–N 1.80 Å, order 1.05"], "charges_e": ["Co +0.43"], "dipole_D": 4.46, "symmetry_number": 2}, "Al(N(CH3)2)2Cl": {"spin": "singlet", "reacting_bonds": ["Al–Cl 2.10 Å, order 1.13"], "charges_e": ["Al +0.57"], "dipole_D": 2.26, "symmetry_number": 2}}, "reaction_enthalpy_at_298_K_kJ_mol": {"ωB97M-V": 6.5, "PW6B95-D3(BJ)": -3.9, "PBE0-D3(BJ)": -9.1, "r²SCAN-D4": -17.2, "range": "23.7 kJ/mol, 258% of their mean size", "signs": "differ"}, "of_which_zero_point_kJ_mol": -1.8, "reaction_entropy_at_298_K_J_mol_K": 46.1, "ωB97M-V_reaction_free_energy_at_1_bar_kJ_mol": {"100 °C": -10.7, "200 °C": -15.3, "300 °C": -19.8, "400 °C": -24.3}, "paths": [{"whole_spin": "quartet", "tries": 88, "path": "The lowest found. A lower one may exist.", "stages": [{"saddle_between": "an intermediate with both the old and the new bonds and the products' complex, by descents in DFT", "imaginary_mode_cm-1": "38i", "enthalpy_over_the_free_reactants_at_298_K_kJ_mol": {"ωB97M-V": -102.0, "PW6B95-D3(BJ)": -100.8, "PBE0-D3(BJ)": -106.9, "r²SCAN-D4": -110.8, "range": "10.0 kJ/mol, 10% of their mean size", "signs": "agree"}, "of_which_zero_point_kJ_mol": 7.6, "entropy_at_298_K_J_mol_K": -168.2, "parting": ["Co–Cl 2.16 Å, order 0.93", "Al–N 1.87 Å, order 0.75"], "forming": ["Co–N 2.07 Å, order 0.49", "Al–Cl 3.97 Å, order 0.03"], "charge_on_the_first_reactants_atoms_e": -0.24, "spin_on_them": 2.9, "structure_Å": "Co 0.00 0.00 0.00; Cl -0.87 -1.89 0.60; Cl 0.60 1.06 -1.79; Al 2.51 0.08 1.55; C 4.57 -0.29 -0.26; H 4.37 -0.29 -1.35; H 5.65 -0.08 -0.12; H 4.38 -1.31 0.11; N 3.74 0.68 0.43; C 3.95 2.02 -0.08; H 5.03 2.27 -0.09; H 3.45 2.77 0.55; H 3.56 2.14 -1.11; C 1.96 -2.35 3.05; H 1.88 -2.35 4.15; H 0.95 -2.24 2.62; H 2.32 -3.35 2.74; N 2.85 -1.32 2.57; C 4.23 -1.58 2.96; H 4.90 -0.78 2.60; H 4.60 -2.54 2.54; H 4.33 -1.63 4.06; C 0.82 2.39 1.36; H 1.32 2.95 2.17; H 1.31 2.60 0.41; H -0.22 2.74 1.30; N 0.85 0.93 1.64; C 0.09 0.65 2.87; H 0.53 1.18 3.74; H -0.96 0.98 2.76; H 0.07 -0.43 3.08"}], "lowest_complexes_found": [{"what": "the products' complex", "enthalpy_over_the_free_reactants_at_298_K_kJ_mol": {"ωB97M-V": -228.0, "PW6B95-D3(BJ)": -228.2, "PBE0-D3(BJ)": -235.6, "r²SCAN-D4": -240.8, "range": "12.8 kJ/mol, 5% of their mean size", "signs": "agree"}, "entropy_at_298_K_J_mol_K": -170.8, "parting": ["Co–Cl 4.46 Å, order 0.00", "Al–N 1.94 Å, order 0.62"], "forming": ["Co–N 2.00 Å, order 0.58", "Al–Cl 2.13 Å, order 1.16"], "other_bonds_between_the_two": ["Co–N 2.00 Å, order 0.58"], "charge_on_the_first_reactants_atoms_e": -0.2, "spin_on_them": 2.75}]}], "rates": {"°C": [100, 200, 300, 400], "log10_rate_constant_cm3_per_molecule_and_s": {"ωB97M-V": [-9.6, -9.5, -9.5, -9.5], "PW6B95-D3(BJ)": [-9.6, -9.5, -9.5, -9.5], "PBE0-D3(BJ)": [-9.6, -9.5, -9.5, -9.5], "r²SCAN-D4": [-9.6, -9.5, -9.5, -9.5], "range": [0.0, 0.0, 0.0, 0.0]}, "ωB97M-V_log10_chance_per_collision": [0.0, 0.0, 0.0, 0.0], "ωB97M-V_limited_at_300_°C_by": "the reactants' meeting, so this is only a ceiling, and the need to line up can make the real rate far lower", "ωB97M-V_tunnelling_factor_at_the_highest_saddle": [1.0, 1.0, 1.0, 1.0]}, "doubts": ["Some of these results are doubtful; see the notes after them."], "notes_on_the_results": {"doubts": ["In DFT the quartet path stops at an intermediate, and the rest of the way wasn't followed, so a higher saddle may have been missed.", "Its highest saddle lies below the free reactants in electronic energy, where transition-state theory overstates the rate.", "At 100 °C and 1 bar a complex's free energy in ωB97M-V is 153 kJ/mol under both the free reactants' and the products'. So once collisions have cooled it the pair can be held there, and the products may come far more slowly than this rate, which counts only free reactants."]}, "run_times": ["search over shapes, conformers and spins, with the learned potential OrbMol-v2, 3 runs (3 to 20 atoms): 10 to 57 s each on 4 vCPUs (AMD EPYC, Intel Xeon).", "ωB97X-D3(BJ) relaxations and vibrations, and single points in four functionals, in PySCF, 2 runs (3 to 28 atoms): 1,022 to 1,302 s each on 16 vCPUs (AMD EPYC).", "search over shapes, conformers and spins, with the learned potential OrbMol-v2 (28 atoms): 123 s on 16 vCPUs (AMD EPYC).", "ωB97X-D3(BJ) relaxations and vibrations, and single points in four functionals, in PySCF, 2 runs (11 to 20 atoms): 1,005 to 1,789 s each on 8 vCPUs (AMD EPYC).", "search for a reaction's path, with the learned potential OrbMol-v2 (31 atoms): 1,022 s on 16 vCPUs (Intel Xeon).", "ωB97X-D3(BJ) single points along a path, and a saddle search from its top, in PySCF (31 atoms): 49,524 s on 16 vCPUs (AMD EPYC).", "ωB97X-D3(BJ) relaxation of a complex, its vibrations, and single points in four functionals, in PySCF (31 atoms): 19,347 s on 16 vCPUs (AMD EPYC)."]}